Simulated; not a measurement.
{"material": "I4/mcm Mo₂B(101) on P-3m1 MgI₂(0001)", "family": "metals on semiconductors and insulators", "design": {"substrate": "MgI2", "film": "Mo2B", "fit": 1}, "method": "One abrupt interface between two stoichiometric slabs in vacuum, at 0 K, with the film strained to the substrate. Indices are on the axes of each space group's standard setting. Each crystal was relaxed beforehand in r²SCAN+rVV10 in VASP. The learned potential PET-MAD ranked its faces and endings, and with D3 chose the arrangement, and but for magnetic metals and some other magnets set the film's thinning and inner displacements and each slab's far face, which DFT holds as they are. r²SCAN+rVV10 in our DFT code (PAW, 480 eV, dipole correction) relaxed up to 6 Å on each side of the interface, and the same atoms of each slab alone, for up to three pairs of endings. The values are those of the pair with the highest work of separation less the cost of its two cuts, which is the potential's less what the bare slabs gain in DFT. Band edges are those of the unstrained bulk crystals in HSE06, plus any spin–orbit shift from r²SCAN in VASP, lined up by the atoms' potentials in each slab's middle, and followed to the interface along any field there.", "check_against_measurements": {"summary": "The barriers were compared with published measurements on 249 pairs, whatever face was measured and with a pair's two barriers related by its measured gap, and were 0.45 eV off for electrons and 0.53 for holes (root mean square), with the largest misses on wide gaps. Their differences between two substrates under one metal beat predicting none, though for electrons only narrowly without the gaps of over 5 eV, but those between two metals on one substrate didn't: they were 0.44 eV off against 0.38, though 70% of those measured at 0.2 eV or more had the right sign. The works were compared with those of 62 pairs, mostly from liquid drops on ceramics or glass and then raised by 28% (the median by which the solid metals' calculated surface energies exceed their liquids' measured surface tensions), and were 0.76 J/m² too high on average, most of all on nitrides, SiC and diamond, and their differences were worse than predicting none (1.04 against 0.54 J/m²). The dipole is unchecked. Where two metals' barriers were calculated to differ by 0.65 eV or more, the measured difference was typically a third of that, so a ranking of metals is the calculation's, and may not hold in real contacts. The 25 electron barriers that were calculated at 0.6 eV or less, with 1.5 eV or more for holes, were 0.5 eV too low on average. About a fifth of the library was added after this comparison: most of its magnets, ordered alloys and semimetals, every crystal of over 24 atoms, and those with Pr, Nd or a noble gas. Eleven electron barriers with those metals, seven of them Cr's, were then 0.77 eV off, or 0.43 without Cr on BN, which was 2.2 eV too low. Three more were stopped unfinished.", "properties": {"electron barrier": {"bar": "missed, with an error in a change of substrate of 0.63 eV, against a bar of 0.40 and 1.31 for predicting no change", "least_change_taken_as_resolved": "0.65 eV"}, "hole barrier": {"bar": "missed, with an error in a change of substrate of 0.80 eV, against a bar of 0.40 and 1.71 for predicting no change", "least_change_taken_as_resolved": "0.8 eV"}}, "failed": {"a barrier's change between two metals on one substrate": "an error of 0.44 eV, against a bar of 0.40 and 0.38 for predicting no change", "work of separation": "an error in a change of 1.04 J/m², against a bar of 0.45 and 0.54 for predicting no change"}}, "known_limit": "Against measurements of liquid metals on crystals with a gap, this method's works of separation did worse than predicting no change. They are those of ideal, clean faces, and can be many times the measured ones, above all on diamond, SiC and nitrides.", "warnings": ["Nothing tests how far the two crystals would react in time, or whether this interface could be grown. Other faces, endings or oxygen contents can give very different values."], "substrate": {"formula": "MgI2", "space_group": "P-3m1", "lattice_lengths_A": [4.155, 4.155, 6.869], "face": "(0001)", "cells_in_the_ending": 1, "outer_planes_before_relaxing": "I, Mg at 1.7 Å", "on_the_relaxed_bare_face": "each element's outermost atom lies at a depth of 0.0 Å for I and 1.7 Å for Mg", "hse06_gap_eV": 4.14, "r2scan_rvv10_gap_without_spin_orbit_coupling_eV": 4.08, "spin_orbit_coupling_included": true, "bare_ionisation_energy_eV": 6.64, "bare_electron_affinity_eV": 2.5}, "film": {"formula": "Mo2B", "space_group": "I4/mcm", "lattice_lengths_A": [5.533, 5.533, 4.753], "face": "(101)", "cells_in_the_ending": 1, "outer_planes_before_relaxing": "MoB, Mo at 0.6 Å, MoB at 1.9 Å, Mo at 2.4 Å", "on_the_relaxed_bare_face": "each element's outermost atom lies at a depth of 0.0 Å for Mo and 0.3 Å for B", "note": "The lattice lengths are the unstrained crystal's, and the bare levels the strained film's.", "bare_work_function_eV": 4.1}, "fit": "6 cells of Mo₂B(101) on 8 of MgI₂(0001), with [10-1] along [1-100], in 119.6 Å² and 198 atoms; the film is strained by +0.1% and −1.3% in the plane and +0.5% along its normal", "values": {"electron_barrier_eV": 0.46, "hole_barrier_eV": 3.68, "work_of_separation_J_per_m2": 0.62, "shortest_distance_across_A": 2.82, "interface_dipole_eV": 1.14}, "standard_errors": {}, "definitions": {"electron_barrier_eV": "The substrate's conduction edge less the Fermi level.", "hole_barrier_eV": "The Fermi level less the substrate's valence edge.", "work_of_separation_J_per_m2": "The energy to part the interface into two relaxed slabs, with the film still strained.", "shortest_distance_across_A": "The shortest distance between an atom of the substrate and one of the film.", "interface_dipole_eV": "How far joining raises the film's levels against the substrate's, from where a common vacuum level puts them."}, "search": ["the learned potential PET-MAD, with D3's dispersion, relaxed 32 placings, and has a work of separation of 0.57 J/m² for this one", "MgI₂ ends, before relaxing and in one cell of its face, in I, Mg at 1.7 Å", "Mo₂B ends, before relaxing and in one cell of its face, in MoB, Mo at 0.6 Å, MoB at 1.9 Å, Mo at 2.4 Å"], "other_endings": [], "bonding": "shortest distance across 2.82 Å (Mo–I, the film's atom first); contacts within 1.17 times their covalent radii and 0.7 Å of both atoms' shortest: Mo–I 8.4 per nm² at 2.82–3.32 Å", "structure": {"cell_A": [[0.0, 7.197, 0.0], [-16.621, 0.0, 0.0], [0.0, 0.0, 44.8]], "symbols": "I Mg I I Mg I I Mg I I Mg I I Mg I I Mg I I Mg I I Mg I I Mg I I Mg I I Mg I I Mg I I Mg I I Mg I I Mg I I Mg I I Mg I I Mg I I Mg I I Mg I I Mg I I Mg I I Mg I I Mg I Mo B Mo Mo B Mo Mo B Mo Mo B Mo Mo B Mo Mo B Mo Mo B Mo Mo B Mo Mo B Mo Mo B Mo Mo B Mo Mo B Mo Mo B Mo Mo B Mo Mo B Mo Mo B Mo Mo B Mo Mo B Mo Mo B Mo Mo B Mo Mo B Mo Mo B Mo Mo B Mo Mo B Mo Mo B Mo Mo B Mo Mo B Mo Mo B Mo Mo B Mo Mo B Mo Mo B Mo Mo B Mo Mo B Mo Mo B Mo Mo B Mo Mo B Mo Mo B Mo Mo B Mo Mo B Mo Mo B Mo Mo B Mo Mo B Mo", "substrate_atoms": 72, "positions_from_the_learned_potential_A": [[-10.39, 1.2, 7.02], [-12.47, 7.19, 8.68], [-12.47, 2.39, 10.34], [-10.39, 1.2, 13.86], [-12.47, 0.0, 15.52], [-12.47, 2.4, 17.19], [-10.43, 1.26, 20.64], [-12.52, 0.07, 22.27], [-12.48, 2.49, 24.01], [-12.47, 4.79, 7.02], [-14.55, 3.59, 8.68], [-14.55, 5.99, 10.34], [-12.47, 4.8, 13.86], [-14.54, 3.6, 15.52], [-14.54, 6.0, 17.19], [-12.53, 4.85, 20.67], [-14.56, 3.62, 22.35], [-14.56, 6.0, 24.13], [-6.24, 1.2, 7.02], [-8.32, 7.19, 8.68], [-8.32, 2.39, 10.34], [-6.23, 1.2, 13.86], [-8.31, 0.0, 15.52], [-8.31, 2.4, 17.19], [-6.18, 1.19, 20.6], [-8.3, 0.05, 22.17], [-8.3, 2.46, 23.83], [-8.31, 4.79, 7.02], [-10.39, 3.59, 8.68], [-10.39, 5.99, 10.34], [-8.31, 4.8, 13.86], [-10.39, 3.6, 15.52], [-10.39, 6.0, 17.19], [-8.3, 4.84, 20.61], [-10.42, 3.68, 22.2], [-10.44, 6.1, 23.87], [-2.08, 1.2, 7.02], [-4.16, 7.19, 8.68], [-4.16, 2.39, 10.34], [-2.08, 1.2, 13.86], [-4.16, 0.0, 15.52], [-4.16, 2.4, 17.19], [-2.01, 1.11, 20.63], [-4.09, 7.13, 22.18], [-4.06, 2.26, 23.92], [-4.16, 4.79, 7.02], [-6.24, 3.59, 8.68], [-6.24, 5.99, 10.34], [-4.16, 4.8, 13.86], [-6.23, 3.6, 15.52], [-6.23, 6.0, 17.19], [-4.08, 4.73, 20.61], [-6.19, 3.59, 22.17], [-6.14, 5.97, 23.84], [-14.55, 1.2, 7.02], [-0.0, 7.19, 8.68], [-0.0, 2.39, 10.34], [-14.54, 1.2, 13.86], [0.0, 0.0, 15.52], [-0.0, 2.4, 17.19], [-14.58, 1.21, 20.7], [-16.61, 7.15, 22.32], [-0.01, 2.28, 24.04], [-0.0, 4.79, 7.02], [-2.08, 3.59, 8.68], [-2.08, 5.99, 10.34], [-0.0, 4.8, 13.86], [-2.08, 3.6, 15.52], [-2.08, 6.0, 17.19], [-16.61, 4.76, 20.71], [-2.05, 3.49, 22.24], [-2.07, 5.8, 24.05], [-13.89, 7.15, 37.78], [-15.6, 5.6, 37.47], [-16.53, 0.65, 37.34], [-0.89, 5.71, 36.15], [-15.58, 4.37, 35.94], [-14.62, 6.42, 35.51], [-16.57, 0.55, 34.34], [-15.61, 2.63, 33.95], [-16.53, 4.83, 33.75], [-14.68, 6.25, 32.52], [-15.62, 1.19, 32.23], [-0.83, 6.92, 31.94], [-16.54, 4.74, 30.68], [-15.61, 6.93, 30.48], [-16.57, 1.82, 30.11], [-0.76, 6.75, 28.91], [-15.58, 5.2, 28.47], [-14.74, 0.27, 28.29], [-16.51, 1.73, 27.03], [-15.58, 3.97, 27.02], [-0.02, 5.98, 26.6], [-2.81, 7.15, 37.78], [-4.52, 5.6, 37.47], [-5.44, 0.65, 37.34], [-6.43, 5.71, 36.15], [-4.5, 4.37, 35.94], [-3.54, 6.42, 35.51], [-5.49, 0.55, 34.34], [-4.53, 2.63, 33.95], [-5.45, 4.83, 33.75], [-3.6, 6.25, 32.52], [-4.53, 1.19, 32.23], [-6.37, 6.92, 31.94], [-5.45, 4.74, 30.71], [-4.52, 6.93, 30.5], [-5.48, 1.83, 30.12], [-6.31, 6.76, 28.96], [-4.5, 5.21, 28.5], [-3.65, 0.24, 28.32], [-5.45, 1.71, 27.13], [-4.54, 4.0, 27.02], [-5.61, 6.02, 26.65], [-0.04, 3.55, 37.78], [-1.75, 2.0, 37.47], [-2.67, 4.25, 37.34], [-3.66, 2.11, 36.15], [-1.73, 0.77, 35.94], [-0.77, 2.83, 35.51], [-2.72, 4.15, 34.34], [-1.76, 6.23, 33.95], [-2.68, 1.23, 33.75], [-0.83, 2.65, 32.52], [-1.76, 4.79, 32.23], [-3.6, 3.33, 31.94], [-2.68, 1.14, 30.69], [-1.75, 3.33, 30.48], [-2.71, 5.43, 30.12], [-3.53, 3.16, 28.92], [-1.72, 1.61, 28.47], [-0.89, 3.86, 28.28], [-2.68, 5.32, 27.03], [-1.75, 0.4, 27.03], [-2.86, 2.39, 26.62], [-8.35, 7.15, 37.78], [-10.06, 5.6, 37.47], [-10.99, 0.65, 37.34], [-11.97, 5.71, 36.15], [-10.04, 4.37, 35.94], [-9.08, 6.42, 35.51], [-11.03, 0.55, 34.34], [-10.07, 2.63, 33.95], [-10.99, 4.83, 33.75], [-9.14, 6.25, 32.52], [-10.08, 1.19, 32.23], [-11.91, 6.92, 31.94], [-11.0, 4.73, 30.71], [-10.07, 6.93, 30.5], [-11.04, 1.82, 30.13], [-11.87, 6.75, 28.97], [-10.05, 5.21, 28.54], [-9.19, 0.26, 28.35], [-10.96, 1.71, 27.13], [-10.04, 3.97, 27.01], [-11.05, 6.02, 26.68], [-5.58, 3.55, 37.78], [-7.29, 2.0, 37.47], [-8.22, 4.25, 37.34], [-9.2, 2.11, 36.15], [-7.27, 0.77, 35.94], [-6.31, 2.83, 35.51], [-8.26, 4.15, 34.34], [-7.3, 6.23, 33.95], [-8.22, 1.23, 33.75], [-6.37, 2.65, 32.52], [-7.3, 4.79, 32.23], [-9.14, 3.33, 31.94], [-8.22, 1.14, 30.72], [-7.3, 3.33, 30.5], [-8.26, 5.42, 30.14], [-9.09, 3.15, 28.97], [-7.28, 1.61, 28.54], [-6.42, 3.86, 28.34], [-8.21, 5.31, 27.15], [-7.3, 0.38, 27.03], [-8.32, 2.43, 26.68], [-11.12, 3.55, 37.78], [-12.83, 2.0, 37.47], [-13.76, 4.25, 37.34], [-14.74, 2.11, 36.15], [-12.81, 0.77, 35.94], [-11.85, 2.83, 35.51], [-13.8, 4.15, 34.34], [-12.84, 6.23, 33.95], [-13.76, 1.23, 33.75], [-11.91, 2.65, 32.52], [-12.85, 4.79, 32.23], [-14.68, 3.33, 31.94], [-13.77, 1.14, 30.7], [-12.84, 3.33, 30.49], [-13.81, 5.41, 30.12], [-14.63, 3.15, 28.94], [-12.81, 1.6, 28.52], [-11.96, 3.87, 28.31], [-13.74, 5.32, 27.06], [-12.8, 0.36, 27.01], [-13.81, 2.4, 26.66]], "relaxed_positions_A": [[-10.39, 1.2, 7.02], [-12.47, 7.19, 8.68], [-12.47, 2.39, 10.34], [-10.39, 1.2, 13.86], [-12.47, 0.0, 15.52], [-12.47, 2.4, 17.19], [-10.42, 1.27, 20.6], [-12.51, 0.06, 22.3], [-12.44, 2.48, 24.0], [-12.47, 4.79, 7.02], [-14.55, 3.59, 8.68], [-14.55, 5.99, 10.34], [-12.47, 4.8, 13.86], [-14.54, 3.6, 15.52], [-14.54, 6.0, 17.19], [-12.52, 4.84, 20.63], [-14.53, 3.6, 22.39], [-14.48, 5.98, 24.11], [-6.24, 1.2, 7.02], [-8.32, 7.19, 8.68], [-8.32, 2.39, 10.34], [-6.23, 1.2, 13.86], [-8.31, 0.0, 15.52], [-8.31, 2.4, 17.19], [-6.17, 1.2, 20.61], [-8.3, 0.07, 22.2], [-8.32, 2.48, 23.85], [-8.31, 4.79, 7.02], [-10.39, 3.59, 8.68], [-10.39, 5.99, 10.34], [-8.31, 4.8, 13.86], [-10.39, 3.6, 15.52], [-10.39, 6.0, 17.19], [-8.3, 4.85, 20.59], [-10.42, 3.69, 22.21], [-10.41, 6.11, 23.88], [-2.08, 1.2, 7.02], [-4.16, 7.19, 8.68], [-4.16, 2.39, 10.34], [-2.08, 1.2, 13.86], [-4.16, 0.0, 15.52], [-4.16, 2.4, 17.19], [-2.01, 1.09, 20.7], [-4.08, 7.11, 22.3], [-4.12, 2.25, 24.04], [-4.16, 4.79, 7.02], [-6.24, 3.59, 8.68], [-6.24, 5.99, 10.34], [-4.16, 4.8, 13.86], [-6.23, 3.6, 15.52], [-6.23, 6.0, 17.19], [-4.07, 4.72, 20.64], [-6.19, 3.6, 22.23], [-6.2, 5.99, 23.89], [-14.55, 1.2, 7.02], [-0.0, 7.19, 8.68], [-0.0, 2.39, 10.34], [-14.54, 1.2, 13.86], [0.0, 0.0, 15.52], [0.0, 2.4, 17.19], [-14.58, 1.19, 20.69], [-16.58, 7.13, 22.43], [0.04, 2.27, 24.12], [-0.0, 4.79, 7.02], [-2.08, 3.59, 8.68], [-2.08, 5.99, 10.34], [0.0, 4.8, 13.86], [-2.08, 3.6, 15.52], [-2.08, 6.0, 17.19], [-16.61, 4.74, 20.75], [-2.04, 3.48, 22.39], [-2.04, 5.78, 24.18], [-13.88, 7.12, 37.8], [-15.59, 5.57, 37.49], [-16.52, 0.62, 37.36], [-0.88, 5.68, 36.17], [-15.57, 4.34, 35.96], [-14.61, 6.39, 35.53], [-16.57, 0.52, 34.36], [-15.6, 2.6, 33.97], [-16.52, 4.8, 33.77], [-14.67, 6.22, 32.54], [-15.61, 1.16, 32.25], [-0.82, 6.89, 31.96], [-16.54, 4.73, 30.68], [-15.61, 6.92, 30.51], [-16.58, 1.81, 30.12], [-0.76, 6.78, 28.93], [-15.59, 5.22, 28.51], [-14.73, 0.27, 28.29], [-16.54, 1.76, 27.06], [-15.6, 3.98, 27.03], [-0.01, 6.01, 26.64], [-2.8, 7.12, 37.8], [-4.51, 5.57, 37.49], [-5.44, 0.62, 37.36], [-6.42, 5.68, 36.17], [-4.49, 4.34, 35.96], [-3.53, 6.39, 35.53], [-5.49, 0.52, 34.36], [-4.52, 2.6, 33.97], [-5.44, 4.8, 33.77], [-3.59, 6.22, 32.54], [-4.53, 1.16, 32.25], [-6.36, 6.89, 31.96], [-5.45, 4.73, 30.7], [-4.52, 6.92, 30.52], [-5.5, 1.81, 30.13], [-6.31, 6.79, 28.97], [-4.51, 5.24, 28.52], [-3.65, 0.27, 28.31], [-5.47, 1.75, 27.15], [-4.54, 4.0, 27.05], [-5.59, 6.0, 26.66], [-0.03, 3.52, 37.8], [-1.74, 1.97, 37.49], [-2.67, 4.22, 37.36], [-3.65, 2.08, 36.17], [-1.72, 0.74, 35.96], [-0.76, 2.8, 35.53], [-2.72, 4.12, 34.36], [-1.75, 6.2, 33.97], [-2.67, 1.2, 33.77], [-0.82, 2.62, 32.54], [-1.76, 4.76, 32.25], [-3.59, 3.3, 31.96], [-2.68, 1.13, 30.69], [-1.76, 3.33, 30.51], [-2.73, 5.42, 30.13], [-3.54, 3.2, 28.95], [-1.74, 1.63, 28.52], [-0.88, 3.87, 28.29], [-2.69, 5.36, 27.09], [-1.76, 0.42, 27.05], [-2.81, 2.42, 26.65], [-8.34, 7.12, 37.8], [-10.05, 5.57, 37.49], [-10.98, 0.62, 37.36], [-11.96, 5.68, 36.17], [-10.03, 4.34, 35.96], [-9.07, 6.39, 35.53], [-11.03, 0.52, 34.36], [-10.06, 2.6, 33.97], [-10.98, 4.8, 33.77], [-9.13, 6.22, 32.54], [-10.07, 1.16, 32.25], [-11.9, 6.89, 31.96], [-11.0, 4.72, 30.71], [-10.07, 6.91, 30.52], [-11.05, 1.8, 30.13], [-11.87, 6.77, 28.97], [-10.07, 5.22, 28.57], [-9.19, 0.27, 28.34], [-10.99, 1.75, 27.17], [-10.05, 3.94, 27.03], [-11.03, 5.97, 26.67], [-5.57, 3.52, 37.8], [-7.28, 1.97, 37.49], [-8.21, 4.22, 37.36], [-9.19, 2.08, 36.17], [-7.26, 0.74, 35.96], [-6.3, 2.8, 35.53], [-8.26, 4.12, 34.36], [-7.29, 6.2, 33.97], [-8.21, 1.2, 33.77], [-6.36, 2.62, 32.54], [-7.3, 4.76, 32.25], [-9.13, 3.3, 31.96], [-8.22, 1.13, 30.71], [-7.29, 3.32, 30.52], [-8.27, 5.41, 30.13], [-9.09, 3.18, 28.98], [-7.3, 1.64, 28.55], [-6.41, 3.87, 28.34], [-8.23, 5.35, 27.19], [-7.3, 0.37, 27.04], [-8.31, 2.38, 26.66], [-11.11, 3.52, 37.8], [-12.82, 1.97, 37.49], [-13.75, 4.22, 37.36], [-14.73, 2.08, 36.17], [-12.8, 0.74, 35.96], [-11.84, 2.8, 35.53], [-13.8, 4.12, 34.36], [-12.83, 6.2, 33.97], [-13.75, 1.2, 33.77], [-11.9, 2.62, 32.54], [-12.84, 4.76, 32.25], [-14.67, 3.3, 31.96], [-13.76, 1.12, 30.7], [-12.84, 3.31, 30.51], [-13.82, 5.4, 30.13], [-14.63, 3.17, 28.94], [-12.83, 1.61, 28.55], [-11.96, 3.87, 28.31], [-13.77, 5.35, 27.1], [-12.8, 0.35, 27.03], [-13.81, 2.39, 26.66]], "largest_force_eV_per_A": 0.053}, "run_times": ["structure search with the learned potential PET-MAD and D3 (198 atoms): 330 s on 16 vCPUs (AMD EPYC).", "r²SCAN+rVV10 potentials and edges of a bulk crystal in our DFT code (3 atoms): 5 s on 16 vCPUs (AMD EPYC).", "HSE06 band edges of a bulk crystal in our DFT code (3 atoms): 6 s on 16 vCPUs (AMD EPYC).", "r²SCAN+rVV10 relaxation of a slab in our DFT code, 3 runs (72 to 198 atoms): 88 to 1,012 s each on 16 vCPUs (Intel Xeon).", "r²SCAN+rVV10 single point of a slab in our DFT code (198 atoms): 547 s on 60 vCPUs (Intel Xeon).", "r²SCAN+rVV10 single point of a slab in our DFT code, 2 runs (72 to 126 atoms): 142 to 250 s each on 16 vCPUs (Intel Xeon)."]}